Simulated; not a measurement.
{"material": "P4₂/m PdS(001) on Pmn2₁ Te₂SO₇(010)", "family": "junctions of semiconductors and insulators", "design": {"substrate": "Te2SO7", "film": "PdS", "fit": 1}, "method": "One abrupt interface between two stoichiometric slabs in vacuum, at 0 K, with the film strained to the substrate. Indices are on the axes of each space group's standard setting. Each crystal was relaxed beforehand in r²SCAN+rVV10 in VASP. The learned potential PET-MAD ranked its faces and endings, and with D3 chose the arrangement, and but for magnetic metals and some other magnets set the film's thinning and inner displacements and each slab's far face, which DFT holds as they are. r²SCAN+rVV10 in our DFT code (PAW, 480 eV, dipole correction) relaxed up to 6 Å on each side of the interface, and the same atoms of each slab alone, for up to three pairs of endings. The values are those of the pair with the highest work of separation less the cost of its two cuts, which is the potential's less what the bare slabs gain in DFT. Band edges are those of the unstrained bulk crystals in HSE06, plus any spin–orbit shift from r²SCAN in VASP, lined up by the atoms' potentials in each slab's middle, and followed to the interface along any field there.", "check_against_measurements": {"summary": "The valence offsets were compared with published measurements on 103 pairs, whatever face was measured, and the conduction offsets on 40, many of them derived from measured gaps. They were 0.91 and 0.93 eV off (root mean square). Half of the valence offsets were within 0.38 eV, but 19 missed by over 1 eV, and the worst by 3.9 eV. Sorted afterwards, those with a face that is said to be made neutral by a partly filled plane, or with a warning of a field, did no better than predicting no change, and those with a gap of over 6 eV were about 1.2 eV off. The work and the dipole are unchecked. About a fifth of the library was added after this comparison: most of its magnets, ordered alloys and semimetals, every crystal of over 24 atoms, and those with Pr, Nd or a noble gas.", "properties": {"valence offset": {"bar": "missed, with a mean error in a change of 0.92 eV, against a bar of 0.35 and 1.76 for predicting no change", "least_change_taken_as_resolved": "0.95 eV"}, "conduction offset": {"bar": "missed, with a mean error in a change of 0.70 eV, against a bar of 0.35 and 1.42 for predicting no change", "least_change_taken_as_resolved": "0.95 eV"}}}, "warnings": ["Nothing tests how far the two crystals would react in time, or whether this interface could be grown. Other faces, endings or oxygen contents can give very different values."], "caution": "Some of these results are doubtful; see the notes after them.", "substrate": {"formula": "Te2SO7", "space_group": "Pmn2_1", "lattice_lengths_A": [8.824, 6.931, 4.598], "face": "(010)", "cells_in_the_ending": 1, "outer_planes_before_relaxing": "O, SO₂ at 1.5 Å, O at 2.4 Å", "on_the_relaxed_bare_face": "each element's outermost atom lies at a depth of 0.0 Å for O, 1.3 Å for S and 3.2 Å for Te", "hse06_gap_eV": 4.83, "r2scan_rvv10_gap_without_spin_orbit_coupling_eV": 4.11, "spin_orbit_coupling_included": true, "bare_ionisation_energy_eV": 9.14, "bare_electron_affinity_eV": 4.31}, "film": {"formula": "PdS", "space_group": "P4_2/m", "lattice_lengths_A": [6.448, 6.448, 6.615], "face": "(001)", "cells_in_the_ending": 2, "outer_planes_before_relaxing": "Pd₃, Pd₂S₈ at 1.7 Å", "on_the_relaxed_bare_face": "each element's outermost atom lies at a depth of 0.0 Å for Pd and 0.2 Å for S", "note": "The lattice lengths are the unstrained crystal's, and the bare levels the strained film's.", "hse06_gap_eV": 0.88, "r2scan_rvv10_gap_without_spin_orbit_coupling_eV": 0.17, "spin_orbit_coupling_included": true, "bare_ionisation_energy_eV": 6.21, "bare_electron_affinity_eV": 5.32}, "fit": "2 cells of PdS(001) on 2 of Te₂SO₇(010), with [1-10] along [100], in 81.1 Å² and 232 atoms; the film is strained by +0.9% and −3.2% in the plane and +1.4% along its normal", "values": {"valence_offset_eV": 3.68, "conduction_offset_eV": -0.26, "work_of_separation_J_per_m2": 0.07, "shortest_distance_across_A": 2.24, "interface_dipole_eV": 0.75, "alignment": "straddling (type I), with the lower conduction edge in PdS and the higher valence edge in PdS"}, "standard_errors": {}, "definitions": {"valence_offset_eV": "The film's valence edge less the substrate's.", "conduction_offset_eV": "The film's conduction edge less the substrate's.", "work_of_separation_J_per_m2": "The energy to part the interface into two relaxed slabs, with the film still strained.", "shortest_distance_across_A": "The shortest distance between an atom of the substrate and one of the film.", "interface_dipole_eV": "How far joining raises the film's levels against the substrate's, from where a common vacuum level puts them."}, "search": ["the learned potential PET-MAD, with D3's dispersion, relaxed 32 placings, and has a work of separation of 0.27 J/m² for this one", "Te₂SO₇ ends, before relaxing and in one cell of its face, in O, SO₂ at 1.5 Å, O at 2.4 Å", "PdS(001) is made neutral by a partly filled outer plane, and ends, before relaxing and in 2 cells of its face, in Pd₃, Pd₂S₈ at 1.7 Å"], "other_endings": [], "bonding": "shortest distance across 2.24 Å (Pd–O, the film's atom first); contacts within 1.17 times their covalent radii and 0.7 Å of both atoms' shortest: Pd–O 2.5 per nm² at 2.24–2.27 Å", "structure": {"cell_A": [[0.0, 8.824, 0.0], [-9.196, 0.0, 0.0], [0.0, 0.0, 60.48]], "symbols": "O S O O O Te Te O O O O O O Te Te O O O O S S O O O O Te Te O O O O O O Te Te O O O O S S O O O O Te Te O O O O O O Te Te O O O S O O S O O O Te Te O O O O O O Te Te O O O O S S O O O O Te Te O O O O O O Te Te O O O O S S O O O O Te Te O O O O O O Te Te O O O S O Pd Pd Pd S S S S Pd Pd S S S S Pd Pd Pd Pd Pd Pd S S S S Pd Pd S S S S Pd Pd Pd Pd Pd Pd S S S S Pd Pd S S S S Pd Pd Pd Pd Pd Pd S S S S Pd Pd S S S S Pd Pd Pd Pd Pd Pd S S S S Pd Pd S S S S Pd Pd Pd Pd Pd Pd S S S S Pd Pd S S S S Pd Pd Pd Pd Pd Pd S S S S Pd Pd S S S S Pd Pd Pd", "substrate_atoms": 120, "positions_from_the_learned_potential_A": [[-4.28, 4.42, 6.7], [-0.27, 4.42, 7.98], [-1.14, 3.19, 8.2], [-1.13, 5.64, 8.2], [-3.87, 4.41, 9.11], [-2.29, 2.67, 9.97], [-2.3, 6.15, 9.97], [-0.62, 1.97, 10.58], [-0.63, 6.86, 10.59], [-1.78, 4.41, 10.64], [-4.08, 8.82, 11.93], [-2.91, 2.4, 11.89], [-2.92, 6.41, 11.9], [-0.0, 1.78, 12.5], [-0.01, 7.05, 12.5], [-4.46, 4.41, 13.49], [-1.58, 0.0, 13.62], [-3.5, 1.22, 14.41], [-3.5, 7.6, 14.41], [-2.66, 0.0, 14.62], [-0.36, 4.41, 14.86], [-1.2, 3.19, 15.07], [-1.2, 5.63, 15.07], [-3.88, 4.41, 15.86], [-2.16, 0.0, 15.99], [-2.32, 2.64, 16.97], [-2.32, 6.18, 16.97], [-0.6, 2.09, 17.55], [-0.6, 6.73, 17.55], [-1.88, 4.41, 17.58], [-4.18, 0.0, 18.84], [-2.9, 2.32, 18.86], [-2.9, 6.5, 18.86], [-0.02, 1.77, 19.45], [-0.02, 7.06, 19.45], [-4.46, 4.41, 20.42], [-1.58, 0.0, 20.55], [-3.5, 1.22, 21.34], [-3.5, 7.6, 21.34], [-2.66, 0.0, 21.55], [-0.36, 4.41, 21.8], [-1.2, 3.19, 22.0], [-1.2, 5.63, 22.0], [-3.88, 4.41, 22.79], [-2.16, 0.0, 22.93], [-2.31, 2.63, 23.85], [-2.33, 6.18, 23.85], [-0.61, 2.01, 24.48], [-0.63, 6.81, 24.49], [-1.79, 4.41, 24.46], [-4.06, 8.82, 25.77], [-2.92, 2.43, 25.8], [-2.95, 6.37, 25.8], [-0.01, 1.76, 26.37], [-0.02, 7.05, 26.37], [-1.59, 8.81, 27.39], [-3.48, 1.22, 28.25], [-3.49, 7.6, 28.26], [-2.64, 8.82, 28.42], [-2.06, 8.81, 29.76], [-8.88, 4.42, 6.7], [-4.87, 4.42, 7.98], [-5.73, 3.19, 8.2], [-5.73, 5.64, 8.2], [-8.47, 4.41, 9.11], [-6.89, 2.67, 9.97], [-6.9, 6.15, 9.97], [-5.22, 1.97, 10.58], [-5.23, 6.86, 10.59], [-6.38, 4.41, 10.64], [-8.68, 8.82, 11.93], [-7.51, 2.4, 11.89], [-7.52, 6.41, 11.9], [-4.6, 1.78, 12.5], [-4.61, 7.05, 12.5], [-9.06, 4.41, 13.49], [-6.17, 0.0, 13.62], [-8.09, 1.22, 14.41], [-8.09, 7.6, 14.41], [-7.26, 0.0, 14.62], [-4.96, 4.41, 14.86], [-5.79, 3.19, 15.07], [-5.79, 5.63, 15.07], [-8.47, 4.41, 15.86], [-6.76, 0.0, 15.99], [-6.91, 2.64, 16.97], [-6.91, 6.18, 16.97], [-5.19, 2.09, 17.55], [-5.19, 6.73, 17.55], [-6.48, 4.41, 17.58], [-8.78, 0.0, 18.84], [-7.49, 2.32, 18.86], [-7.49, 6.5, 18.86], [-4.62, 1.77, 19.45], [-4.62, 7.06, 19.45], [-9.06, 4.41, 20.42], [-6.17, 0.0, 20.55], [-8.09, 1.22, 21.34], [-8.09, 7.6, 21.34], [-7.26, 0.0, 21.55], [-4.96, 4.41, 21.8], [-5.79, 3.19, 22.0], [-5.79, 5.63, 22.0], [-8.47, 4.41, 22.79], [-6.76, 0.0, 22.93], [-6.91, 2.64, 23.85], [-6.92, 6.18, 23.84], [-5.21, 2.0, 24.47], [-5.23, 6.82, 24.47], [-6.39, 4.41, 24.45], [-8.69, 8.81, 25.79], [-7.53, 2.44, 25.81], [-7.54, 6.36, 25.8], [-4.61, 1.76, 26.37], [-4.63, 7.07, 26.36], [-6.2, 0.01, 27.25], [-8.03, 1.2, 28.27], [-8.0, 7.58, 28.27], [-7.17, 8.82, 28.38], [-6.45, 8.82, 29.65], [-0.8, 5.13, 53.4], [-7.77, 1.97, 53.78], [-5.43, 0.6, 53.35], [-1.64, 7.24, 53.15], [-0.34, 2.9, 52.84], [-5.9, 2.91, 53.0], [-4.59, 7.32, 53.06], [-5.38, 5.18, 52.94], [-0.84, 0.54, 53.01], [-7.71, 5.6, 52.77], [-3.1, 4.6, 52.77], [-3.11, 1.19, 52.76], [-7.75, 8.56, 53.31], [-3.08, 2.91, 51.19], [-2.19, 6.12, 51.16], [-8.62, 4.17, 51.08], [-7.68, 7.37, 51.28], [-6.67, 1.76, 51.12], [-3.99, 8.52, 51.13], [-3.1, 4.6, 49.61], [-7.65, 5.73, 49.64], [-7.67, 0.22, 49.68], [-3.05, 1.23, 49.61], [-5.38, 5.14, 49.46], [-0.76, 0.73, 49.47], [-0.24, 2.98, 49.29], [-1.32, 7.31, 49.33], [-4.84, 7.38, 49.3], [-5.92, 2.89, 49.29], [-3.08, 7.35, 47.81], [-9.0, 6.32, 47.81], [-1.75, 3.96, 47.8], [-7.68, 2.94, 47.81], [-4.4, 1.91, 47.81], [-6.35, 8.38, 47.8], [-1.31, 7.3, 46.29], [-0.25, 2.98, 46.29], [-5.91, 2.89, 46.29], [-4.85, 7.4, 46.29], [-5.38, 5.14, 46.14], [-0.78, 0.73, 46.14], [-7.66, 5.64, 46.0], [-3.09, 4.64, 46.0], [-3.06, 1.23, 46.0], [-7.69, 0.23, 46.0], [-3.08, 2.94, 44.45], [-2.04, 6.06, 44.45], [-8.71, 4.22, 44.45], [-7.68, 7.35, 44.45], [-6.64, 1.65, 44.45], [-4.11, 8.64, 44.45], [-3.09, 4.65, 42.9], [-7.66, 5.64, 42.9], [-7.69, 0.23, 42.9], [-3.06, 1.23, 42.9], [-5.37, 5.14, 42.77], [-0.78, 0.73, 42.77], [-0.25, 2.99, 42.62], [-1.31, 7.3, 42.62], [-4.85, 7.4, 42.62], [-5.91, 2.89, 42.62], [-3.08, 7.35, 41.1], [-9.0, 6.32, 41.1], [-1.75, 3.96, 41.1], [-7.68, 2.94, 41.1], [-4.4, 1.91, 41.1], [-6.35, 8.38, 41.1], [-1.31, 7.3, 39.58], [-0.25, 2.98, 39.58], [-5.91, 2.89, 39.58], [-4.85, 7.4, 39.58], [-5.38, 5.14, 39.43], [-0.78, 0.73, 39.43], [-7.66, 5.64, 39.29], [-3.09, 4.64, 39.29], [-3.06, 1.23, 39.29], [-7.69, 0.23, 39.29], [-3.08, 2.94, 37.74], [-2.04, 6.06, 37.75], [-8.71, 4.22, 37.75], [-7.68, 7.35, 37.74], [-6.64, 1.65, 37.75], [-4.11, 8.64, 37.75], [-3.11, 4.63, 36.2], [-7.66, 5.65, 36.2], [-7.7, 0.24, 36.21], [-3.07, 1.24, 36.17], [-5.39, 5.13, 36.06], [-0.79, 0.74, 36.07], [-0.21, 2.98, 35.91], [-1.33, 7.32, 35.94], [-4.86, 7.39, 35.93], [-5.91, 2.88, 35.87], [-3.11, 7.31, 34.43], [-8.95, 6.48, 34.42], [-1.81, 3.84, 34.43], [-7.65, 2.97, 34.34], [-4.4, 1.93, 34.33], [-6.38, 8.4, 34.42], [-1.41, 7.35, 32.83], [-0.24, 3.02, 32.83], [-5.92, 2.89, 32.78], [-4.83, 7.4, 32.89], [-5.33, 5.11, 32.7], [-0.83, 0.79, 32.72], [-7.7, 5.81, 32.53], [-3.07, 4.34, 32.51], [-3.09, 1.44, 32.44], [-7.72, 0.34, 32.66], [-0.84, 5.18, 32.2], [-7.2, 7.52, 31.23], [-3.52, 8.32, 31.34]], "relaxed_positions_A": [[-4.28, 4.42, 6.7], [-0.27, 4.42, 7.98], [-1.14, 3.19, 8.2], [-1.13, 5.64, 8.2], [-3.87, 4.41, 9.11], [-2.29, 2.67, 9.97], [-2.3, 6.15, 9.97], [-0.62, 1.97, 10.58], [-0.63, 6.86, 10.59], [-1.78, 4.41, 10.64], [-4.08, 8.82, 11.93], [-2.91, 2.4, 11.89], [-2.92, 6.41, 11.9], [-0.0, 1.78, 12.5], [-0.01, 7.05, 12.5], [-4.46, 4.41, 13.49], [-1.58, 0.0, 13.62], [-3.5, 1.22, 14.41], [-3.5, 7.6, 14.41], [-2.66, 0.0, 14.62], [-0.36, 4.41, 14.86], [-1.2, 3.19, 15.07], [-1.2, 5.63, 15.07], [-3.88, 4.41, 15.86], [-2.16, 0.0, 15.99], [-2.32, 2.64, 16.97], [-2.32, 6.18, 16.97], [-0.6, 2.09, 17.55], [-0.6, 6.73, 17.55], [-1.88, 4.41, 17.58], [-4.18, 0.0, 18.84], [-2.9, 2.32, 18.86], [-2.9, 6.5, 18.86], [-0.02, 1.77, 19.45], [-0.02, 7.06, 19.45], [-4.46, 4.41, 20.42], [-1.58, 0.0, 20.55], [-3.5, 1.22, 21.34], [-3.5, 7.6, 21.34], [-2.66, 0.0, 21.55], [-0.36, 4.41, 21.8], [-1.2, 3.19, 22.0], [-1.2, 5.63, 22.0], [-3.88, 4.41, 22.79], [-2.16, -0.0, 22.93], [-2.32, 2.64, 23.9], [-2.32, 6.18, 23.9], [-0.61, 2.05, 24.51], [-0.62, 6.78, 24.51], [-1.83, 4.41, 24.49], [-4.1, 8.83, 25.76], [-2.92, 2.41, 25.82], [-2.94, 6.39, 25.81], [-0.02, 1.76, 26.41], [-0.01, 7.06, 26.41], [-1.59, 8.8, 27.37], [-3.48, 1.2, 28.23], [-3.51, 7.59, 28.2], [-2.64, 8.8, 28.43], [-2.08, 8.76, 29.75], [-8.88, 4.42, 6.7], [-4.87, 4.42, 7.98], [-5.73, 3.19, 8.2], [-5.73, 5.64, 8.2], [-8.47, 4.41, 9.11], [-6.89, 2.67, 9.97], [-6.9, 6.15, 9.97], [-5.22, 1.97, 10.58], [-5.23, 6.86, 10.59], [-6.38, 4.41, 10.64], [-8.68, 8.82, 11.93], [-7.51, 2.4, 11.89], [-7.52, 6.41, 11.9], [-4.6, 1.78, 12.5], [-4.61, 7.05, 12.5], [-9.06, 4.41, 13.49], [-6.17, 0.0, 13.62], [-8.09, 1.22, 14.41], [-8.09, 7.6, 14.41], [-7.26, 0.0, 14.62], [-4.96, 4.41, 14.86], [-5.79, 3.19, 15.07], [-5.79, 5.63, 15.07], [-8.47, 4.41, 15.86], [-6.76, 0.0, 15.99], [-6.91, 2.64, 16.97], [-6.91, 6.18, 16.97], [-5.19, 2.09, 17.55], [-5.19, 6.73, 17.55], [-6.48, 4.41, 17.58], [-8.78, 0.0, 18.84], [-7.49, 2.32, 18.86], [-7.49, 6.5, 18.86], [-4.62, 1.77, 19.45], [-4.62, 7.06, 19.45], [-9.06, 4.41, 20.42], [-6.17, 0.0, 20.55], [-8.09, 1.22, 21.34], [-8.09, 7.6, 21.34], [-7.26, 0.0, 21.55], [-4.96, 4.41, 21.8], [-5.79, 3.19, 22.0], [-5.79, 5.63, 22.0], [-8.47, 4.41, 22.79], [-6.76, -0.0, 22.92], [-6.92, 2.64, 23.91], [-6.92, 6.19, 23.89], [-5.22, 2.03, 24.51], [-5.22, 6.81, 24.48], [-6.42, 4.42, 24.48], [-8.74, 8.83, 25.77], [-7.53, 2.44, 25.82], [-7.52, 6.4, 25.8], [-4.6, 1.75, 26.41], [-4.63, 7.08, 26.38], [-6.2, 0.02, 27.21], [-8.04, 1.22, 28.22], [-8.02, 7.6, 28.21], [-7.17, 8.84, 28.36], [-6.49, 8.83, 29.63], [-0.77, 5.13, 53.45], [-7.73, 1.97, 53.84], [-5.39, 0.6, 53.41], [-1.6, 7.24, 53.21], [-0.3, 2.9, 52.9], [-5.86, 2.91, 53.06], [-4.55, 7.33, 53.12], [-5.35, 5.18, 53.0], [-0.8, 0.54, 53.07], [-7.67, 5.6, 52.82], [-3.07, 4.61, 52.83], [-3.07, 1.19, 52.82], [-7.71, 8.57, 53.37], [-3.04, 2.91, 51.25], [-2.16, 6.12, 51.21], [-8.58, 4.17, 51.14], [-7.64, 7.37, 51.34], [-6.63, 1.76, 51.17], [-3.95, 8.53, 51.19], [-3.07, 4.6, 49.67], [-7.61, 5.73, 49.7], [-7.64, 0.22, 49.73], [-3.01, 1.24, 49.67], [-5.35, 5.14, 49.52], [-0.72, 0.73, 49.53], [-0.2, 2.98, 49.35], [-1.28, 7.31, 49.39], [-4.8, 7.38, 49.36], [-5.89, 2.89, 49.35], [-3.04, 7.36, 47.86], [-8.96, 6.32, 47.86], [-1.72, 3.97, 47.86], [-7.64, 2.94, 47.86], [-4.36, 1.91, 47.86], [-6.32, 8.38, 47.86], [-1.27, 7.3, 46.35], [-0.21, 2.99, 46.34], [-5.87, 2.89, 46.35], [-4.81, 7.4, 46.34], [-5.34, 5.14, 46.19], [-0.74, 0.73, 46.19], [-7.62, 5.64, 46.06], [-3.06, 4.65, 46.06], [-3.03, 1.23, 46.06], [-7.65, 0.23, 46.06], [-3.04, 2.94, 44.51], [-2.0, 6.06, 44.51], [-8.67, 4.23, 44.51], [-7.64, 7.35, 44.51], [-6.6, 1.65, 44.51], [-4.07, 8.64, 44.51], [-3.05, 4.65, 42.96], [-7.62, 5.64, 42.96], [-7.65, 0.24, 42.96], [-3.03, 1.23, 42.96], [-5.34, 5.15, 42.82], [-0.74, 0.73, 42.82], [-0.21, 2.99, 42.67], [-1.27, 7.3, 42.67], [-4.81, 7.4, 42.67], [-5.87, 2.89, 42.67], [-3.04, 7.36, 41.16], [-8.96, 6.32, 41.16], [-1.72, 3.97, 41.15], [-7.64, 2.94, 41.16], [-4.36, 1.91, 41.16], [-6.32, 8.38, 41.15], [-1.27, 7.3, 39.64], [-0.21, 2.99, 39.64], [-5.87, 2.89, 39.64], [-4.81, 7.4, 39.64], [-5.34, 5.14, 39.49], [-0.74, 0.73, 39.49], [-7.62, 5.64, 39.35], [-3.06, 4.65, 39.35], [-3.03, 1.23, 39.35], [-7.65, 0.23, 39.35], [-3.04, 2.94, 37.8], [-2.0, 6.06, 37.8], [-8.67, 4.23, 37.8], [-7.64, 7.35, 37.8], [-6.6, 1.65, 37.8], [-4.07, 8.64, 37.8], [-3.07, 4.64, 36.25], [-7.61, 5.64, 36.27], [-7.68, 0.25, 36.28], [-3.04, 1.24, 36.23], [-5.35, 5.13, 36.11], [-0.75, 0.76, 36.16], [-0.18, 2.99, 35.95], [-1.27, 7.33, 36.03], [-4.85, 7.4, 36.0], [-5.86, 2.87, 35.91], [-3.06, 7.34, 34.53], [-8.9, 6.48, 34.53], [-1.8, 3.83, 34.48], [-7.61, 2.97, 34.36], [-4.36, 1.93, 34.36], [-6.38, 8.41, 34.48], [-1.28, 7.34, 33.02], [-0.25, 3.03, 32.9], [-5.85, 2.9, 32.81], [-4.79, 7.41, 33.02], [-5.29, 5.15, 32.79], [-0.8, 0.77, 32.73], [-7.68, 5.81, 32.62], [-3.02, 4.38, 32.53], [-3.08, 1.38, 32.44], [-7.68, 0.36, 32.68], [-0.81, 5.21, 32.22], [-7.19, 7.49, 31.27], [-3.58, 8.27, 31.38]], "largest_force_eV_per_A": 0.069}, "notes_on_the_results": {"warnings": ["Alone, the slab of PdS has states deep in its gap, as a face that isn't fully reconstructed does. Its bare levels, the dipole and the work may therefore be far from a real surface's, and so may the line-up where the crystals hardly bond.", "The joined cell has next to no gap in r²SCAN, so the offsets depend on how the states there are filled.", "The joined cell has rearranged, moving an atom of Pd in PdS by 2.0 Å, and another search could end elsewhere.", "Alone, the slab of PdS has rearranged, moving an atom of Pd by 2.1 Å, much as in the joined cell. Its bare levels are that slab's, and the work is measured against it."]}, "run_times": ["structure search with the learned potential PET-MAD and D3 (232 atoms): 926 s on 16 vCPUs (AMD EPYC).", "r²SCAN+rVV10 potentials and edges of a bulk crystal in our DFT code, 2 runs (16 to 20 atoms): 8 s each on 16 vCPUs (AMD EPYC, Intel Xeon).", "HSE06 band edges of a bulk crystal in our DFT code, 2 runs (16 to 20 atoms): 10 to 12 s each on 16 vCPUs (AMD EPYC, Intel Xeon).", "r²SCAN+rVV10 relaxation of a slab in our DFT code, 3 runs (112 to 232 atoms): 150 to 1,440 s each on 16 vCPUs (Intel Xeon).", "r²SCAN+rVV10 single point of a slab in our DFT code, 3 runs (112 to 232 atoms): 87 to 640 s each on 16 vCPUs (Intel Xeon)."]}